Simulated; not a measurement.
{"series": "Adsorption of the compounds MEt3 on hydroxylated wurtzite ZnO(10-10), with 3.0 terminal OH, 3.0 bridging OH and 3.0 H₂O per nm²", "what_changes": "the central atom M", "about": "These values are gathered from the members' own records, and the series may have further members that aren't given here. A pair of members is compared in the methods that have both. The methods disagree on it if two put it in opposite orders, each by more than any stated margin, and it's otherwise too close to tell if one is within that margin. Signs are counted likewise. A percentage is null where the mean size is within the margin. Agreement between methods doesn't show that they're right.", "quantities": [{"quantity": "adsorption energy, in eV", "methods_and_checks": ["Plane-wave PAW DFT, with one adsorbate in a periodic slab's cell. A learned potential proposed the poses, r²SCAN+rVV10 relaxed the best, and the other functionals took its lowest structure, which they relaxed again on metals and left as it was elsewhere, so another form may be lower in them. Each value is for the lowest structure found in which the adsorbate stays whole, counted from the clean slab and the free adsorbate, and is negative for binding. A member that reacted in every start, or in effect in its lowest structure, is missing. Reactions weren't searched for and no barrier was calculated, so a member with no remark on a lower product may be only metastable too. Members can also differ in their cell, as each one's coverage shows, and unlike surfaces in their slab's thickness and in how fully they're ended."], "members": [{"member": "AlEt3", "note": "0.7 per nm²; Al bonded to the surface's O at 1.87 Å, with 1 O–H bond of the slab opened; counted from the monomer, though its vapour can be largely dimers; its class is unchecked against measurements", "r²SCAN+rVV10": -1.84, "rev-vdW-DF2": -1.52, "RPBE-D3": -1.67, "HSE06-D3": -1.82, "ωB97M-V": -1.81}, {"member": "GaEt3", "note": "0.7 per nm²; Ga bonded to the surface's O at 2.06 Å; its class is unchecked against measurements", "r²SCAN+rVV10": -1.26, "rev-vdW-DF2": -0.9, "RPBE-D3": -1.05, "HSE06-D3": -1.18, "ωB97M-V": -1.25}, {"member": "InEt3", "note": "0.7 per nm²; In bonded to the surface's O at 2.29 Å; its class is unchecked against measurements", "r²SCAN+rVV10": -1.29, "rev-vdW-DF2": -0.93, "RPBE-D3": -1.08, "HSE06-D3": -1.2, "ωB97M-V": -1.28}], "agreement": {"margin": 0.05, "all methods": {"on_each_member's_sign": {"agree": 3, "disagree": 0}, "on_each_pair's_order": {"agree": 2, "disagree": 0, "too_close_to_tell": 1}}, "rev-vdW-DF2 against r²SCAN+rVV10": {"on_each_member's_sign": {"agree": 3, "disagree": 0}, "on_each_pair's_order": {"agree": 2, "disagree": 0, "too_close_to_tell": 1}, "mean_difference": 0.347, "mean_absolute_difference_as_percent_of_the_mean_size": 23.7, "mean_absolute_difference_in_changes_between_members_as_percent_of_their_mean_size": 6.9}, "RPBE-D3 against r²SCAN+rVV10": {"on_each_member's_sign": {"agree": 3, "disagree": 0}, "on_each_pair's_order": {"agree": 2, "disagree": 0, "too_close_to_tell": 1}, "mean_difference": 0.197, "mean_absolute_difference_as_percent_of_the_mean_size": 13.4, "mean_absolute_difference_in_changes_between_members_as_percent_of_their_mean_size": 6.9}, "HSE06-D3 against r²SCAN+rVV10": {"on_each_member's_sign": {"agree": 3, "disagree": 0}, "on_each_pair's_order": {"agree": 2, "disagree": 0, "too_close_to_tell": 1}, "mean_difference": 0.0633, "mean_absolute_difference_as_percent_of_the_mean_size": 4.3, "mean_absolute_difference_in_changes_between_members_as_percent_of_their_mean_size": 12.1}, "ωB97M-V against r²SCAN+rVV10": {"on_each_member's_sign": {"agree": 3, "disagree": 0}, "on_each_pair's_order": {"agree": 2, "disagree": 0, "too_close_to_tell": 1}, "mean_difference": 0.0167, "mean_absolute_difference_as_percent_of_the_mean_size": 1.1, "mean_absolute_difference_in_changes_between_members_as_percent_of_their_mean_size": 3.4}}}]}